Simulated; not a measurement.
{"material": "Pnma NiSi(001) on Pmc2₁ ScAlN₂(010) [wurtzite (10-10)]", "family": "metals on semiconductors and insulators", "design": {"substrate": "ScAlN2", "film": "NiSi", "fit": 1}, "method": "One abrupt interface between two stoichiometric slabs in vacuum, at 0 K, with the film strained to the substrate. Indices are on the axes of each space group's standard setting. Each crystal was relaxed beforehand in r²SCAN+rVV10 in VASP. The learned potential PET-MAD ranked its faces and endings, and with D3 chose the arrangement, and but for magnetic metals and some other magnets set the film's thinning and inner displacements and each slab's far face, which DFT holds as they are. r²SCAN+rVV10 in our DFT code (PAW, 480 eV, dipole correction) relaxed up to 6 Å on each side of the interface, and the same atoms of each slab alone, for up to three pairs of endings. The values are those of the pair with the highest work of separation less the cost of its two cuts, which is the potential's less what the bare slabs gain in DFT. Band edges are those of the unstrained bulk crystals in HSE06, plus any spin–orbit shift from r²SCAN in VASP, lined up by the atoms' potentials in each slab's middle, and followed to the interface along any field there.", "check_against_measurements": {"summary": "The barriers were compared with published measurements on 249 pairs, whatever face was measured and with a pair's two barriers related by its measured gap, and were 0.45 eV off for electrons and 0.53 for holes (root mean square), with the largest misses on wide gaps. Their differences between two substrates under one metal beat predicting none, though for electrons only narrowly without the gaps of over 5 eV, but those between two metals on one substrate didn't: they were 0.44 eV off against 0.38, though 70% of those measured at 0.2 eV or more had the right sign. The works were compared with those of 62 pairs, mostly from liquid drops on ceramics or glass and then raised by 28% (the median by which the solid metals' calculated surface energies exceed their liquids' measured surface tensions), and were 0.76 J/m² too high on average, most of all on nitrides, SiC and diamond, and their differences were worse than predicting none (1.04 against 0.54 J/m²). The dipole is unchecked. Where two metals' barriers were calculated to differ by 0.65 eV or more, the measured difference was typically a third of that, so a ranking of metals is the calculation's, and may not hold in real contacts. The 25 electron barriers that were calculated at 0.6 eV or less, with 1.5 eV or more for holes, were 0.5 eV too low on average. About a fifth of the library was added after this comparison: most of its magnets, ordered alloys and semimetals, every crystal of over 24 atoms, and those with Pr, Nd or a noble gas. Eleven electron barriers with those metals, seven of them Cr's, were then 0.77 eV off, or 0.43 without Cr on BN, which was 2.2 eV too low. Three more were stopped unfinished.", "properties": {"electron barrier": {"bar": "missed, with an error in a change of substrate of 0.63 eV, against a bar of 0.40 and 1.31 for predicting no change", "least_change_taken_as_resolved": "0.65 eV"}, "hole barrier": {"bar": "missed, with an error in a change of substrate of 0.80 eV, against a bar of 0.40 and 1.71 for predicting no change", "least_change_taken_as_resolved": "0.8 eV"}}, "failed": {"a barrier's change between two metals on one substrate": "an error of 0.44 eV, against a bar of 0.40 and 0.38 for predicting no change", "work of separation": "an error in a change of 1.04 J/m², against a bar of 0.45 and 0.54 for predicting no change"}}, "known_limit": "Against measurements of liquid metals on crystals with a gap, this method's works of separation did worse than predicting no change. They are those of ideal, clean faces, and can be many times the measured ones, above all on diamond, SiC and nitrides.", "warnings": ["Under this face, ScAlN₂'s ordered cell has planes with unlike shares of Sc and Al, where a random alloy's are alike. So its bare levels and the values belong to this ordering and ending, and needn't be the alloy's.", "ScAlN₂ is a small ordered cell, which stands for a crystal whose mixed atoms are usually disordered. Its gap and band edges may differ from a random one's by a few tenths of an eV.", "Nothing tests how far the two crystals would react in time, or whether this interface could be grown. Other faces, endings or oxygen contents can give very different values."], "substrate": {"formula": "ScAlN2", "space_group": "Pmc2_1", "lattice_lengths_A": [3.322, 5.916, 4.934], "face": "(010)", "cells_in_the_ending": 1, "outer_planes_before_relaxing": "ScN, AlN at 1.0 Å, AlN at 2.8 Å", "on_the_relaxed_bare_face": "each element's outermost atom lies at a depth of 0.0 Å for Sc, 0.0 Å for N and 0.9 Å for Al", "hse06_gap_eV": 4.21, "r2scan_rvv10_gap_without_spin_orbit_coupling_eV": 3.37, "spin_orbit_coupling_included": false, "bare_ionisation_energy_eV": 4.51, "bare_electron_affinity_eV": 0.3}, "film": {"formula": "NiSi", "space_group": "Pnma", "lattice_lengths_A": [5.109, 3.329, 5.567], "face": "(001)", "cells_in_the_ending": 1, "outer_planes_before_relaxing": "Si, Ni at 0.6 Å, Ni at 1.3 Å, Si at 1.9 Å", "on_the_relaxed_bare_face": "each element's outermost atom lies at a depth of 0.0 Å for Si and 0.5 Å for Ni", "note": "The lattice lengths are the unstrained crystal's, and the bare levels the strained film's.", "bare_work_function_eV": 4.67}, "fit": "1 cell of NiSi(001) on 1 of ScAlN₂(010), with [010] along [100], in 16.4 Å² and 52 atoms; the film is strained by −0.2% and −3.4% in the plane and +2.2% along its normal", "values": {"electron_barrier_eV": 1.87, "hole_barrier_eV": 2.34, "work_of_separation_J_per_m2": 3.79, "shortest_distance_across_A": 1.78, "interface_dipole_eV": 2.5}, "standard_errors": {}, "definitions": {"electron_barrier_eV": "The substrate's conduction edge less the Fermi level.", "hole_barrier_eV": "The Fermi level less the substrate's valence edge.", "work_of_separation_J_per_m2": "The energy to part the interface into two relaxed slabs, with the film still strained.", "shortest_distance_across_A": "The shortest distance between an atom of the substrate and one of the film.", "interface_dipole_eV": "How far joining raises the film's levels against the substrate's, from where a common vacuum level puts them."}, "search": ["the learned potential PET-MAD, with D3's dispersion, relaxed 32 placings, and has a work of separation of 3.91 J/m² for this one", "ScAlN₂ ends, before relaxing and in one cell of its face, in ScN, AlN at 1.0 Å, AlN at 2.8 Å", "NiSi ends, before relaxing and in one cell of its face, in Si, Ni at 0.6 Å, Ni at 1.3 Å, Si at 1.9 Å", "ScAlN₂'s indices are on its ordered cell's axes, and its (010) is the (10-10) face of its parent wurtzite"], "other_endings": [], "bonding": "shortest distance across 1.78 Å (Si–N, the film's atom first); contacts within 1.17 times their covalent radii and 0.7 Å of both atoms' shortest: Si–N 6.1 per nm² at 1.78 Å, Ni–Sc 12.2 per nm² at 2.96 Å", "structure": {"cell_A": [[3.322, 0.0, 0.0], [0.0, 4.934, 0.0], [0.0, 0.0, 50.4]], "symbols": "Sc N Al N N Al N Sc Sc N Al N N Al N Sc Sc N Al N N Al N Sc Sc N Al N N Al N Sc Si Ni Ni Si Si Ni Ni Si Si Ni Ni Si Si Ni Ni Si Si Ni Ni Si", "substrate_atoms": 32, "positions_from_the_learned_potential_A": [[3.32, 4.9, 7.13], [3.32, 2.86, 7.16], [1.65, 2.43, 8.0], [1.65, 0.51, 8.14], [1.66, 2.97, 9.81], [1.66, 4.84, 9.93], [3.32, 0.31, 10.84], [3.32, 2.47, 10.88], [0.0, 0.0, 12.95], [0.0, 2.77, 13.0], [1.66, 2.38, 13.93], [1.66, 0.5, 14.05], [1.66, 2.96, 15.7], [1.66, 4.84, 15.82], [0.0, 0.31, 16.74], [0.0, 2.47, 16.79], [0.0, 0.0, 18.87], [0.0, 2.77, 18.92], [1.66, 2.38, 19.84], [1.66, 0.5, 19.96], [1.66, 2.96, 21.61], [1.66, 4.84, 21.73], [0.0, 0.31, 22.66], [0.0, 2.47, 22.71], [0.01, 4.93, 24.75], [0.01, 2.78, 24.84], [1.67, 2.38, 25.75], [1.67, 0.5, 25.84], [1.67, 2.96, 27.55], [1.67, 4.84, 27.57], [0.01, 0.36, 28.48], [0.01, 2.52, 28.72], [0.01, 2.6, 43.27], [1.67, 1.14, 42.78], [1.67, 3.57, 42.13], [0.01, 0.14, 41.62], [1.67, 1.93, 40.61], [0.01, 3.46, 40.01], [0.01, 0.97, 39.38], [1.67, 4.38, 38.74], [0.01, 2.6, 37.83], [1.67, 1.07, 37.19], [1.67, 3.53, 36.54], [0.01, 0.13, 35.9], [1.67, 1.92, 34.98], [0.01, 3.44, 34.36], [0.01, 0.98, 33.72], [1.67, 4.4, 33.08], [0.01, 2.55, 32.09], [1.67, 1.06, 31.47], [1.67, 3.56, 30.96], [0.01, 0.02, 30.22]], "relaxed_positions_A": [[3.32, 4.9, 7.13], [3.32, 2.86, 7.16], [1.65, 2.43, 8.0], [1.65, 0.51, 8.14], [1.66, 2.97, 9.81], [1.66, 4.84, 9.93], [3.32, 0.31, 10.84], [3.32, 2.47, 10.88], [0.0, 0.0, 12.95], [0.0, 2.77, 13.0], [1.66, 2.38, 13.93], [1.66, 0.5, 14.05], [1.66, 2.96, 15.7], [1.66, 4.84, 15.82], [0.0, 0.31, 16.74], [0.0, 2.47, 16.79], [0.0, 0.0, 18.87], [0.0, 2.77, 18.92], [1.66, 2.38, 19.84], [1.66, 0.5, 19.96], [1.66, 2.96, 21.61], [1.66, 4.84, 21.73], [0.0, 0.31, 22.66], [0.0, 2.47, 22.71], [0.01, 4.94, 24.77], [0.01, 2.78, 24.82], [1.67, 2.38, 25.77], [1.67, 0.5, 25.85], [1.67, 2.97, 27.54], [1.67, 4.84, 27.6], [0.01, 0.37, 28.49], [0.01, 2.54, 28.73], [0.01, 2.56, 43.3], [1.67, 1.1, 42.81], [1.67, 3.53, 42.16], [0.01, 0.1, 41.65], [1.67, 1.89, 40.64], [0.01, 3.42, 40.04], [0.01, 0.93, 39.41], [1.67, 4.34, 38.77], [0.01, 2.56, 37.85], [1.67, 1.03, 37.22], [1.67, 3.49, 36.57], [0.01, 0.09, 35.93], [1.67, 1.87, 34.99], [0.01, 3.4, 34.41], [0.01, 0.94, 33.73], [1.67, 4.33, 33.1], [0.01, 2.52, 32.12], [1.67, 1.01, 31.51], [1.67, 3.52, 30.97], [0.01, 0.0, 30.23]], "largest_force_eV_per_A": 0.035}, "run_times": ["structure search with the learned potential PET-MAD and D3 (52 atoms): 132 s on 16 vCPUs (AMD EPYC).", "r²SCAN+rVV10 potentials and edges of a bulk crystal in our DFT code (8 atoms): 4 s on 16 vCPUs (AMD EPYC).", "HSE06 band edges of a bulk crystal in our DFT code (8 atoms): 5 s on 16 vCPUs (AMD EPYC).", "r²SCAN+rVV10 relaxation of a slab in our DFT code, 3 runs (20 to 52 atoms): 41 to 138 s each on 16 vCPUs (AMD EPYC).", "r²SCAN+rVV10 single point of a slab in our DFT code, 3 runs (20 to 52 atoms): 19 to 102 s each on 16 vCPUs (AMD EPYC)."]}